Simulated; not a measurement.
{"formula": "Sr3P2S8", "space_group": "P-3m1", "property": "Bader charges", "method": {"name": "r²SCAN, with Bader's analysis of the density", "program": "our DFT code", "known_error": "In our tests on over 100 crystals, our DFT code's and VASP's mean charges of an element differed by 0.01 e in the median, and by about 0.3 e at most, in perchlorates, where our DFT code's match a calculation with all the electrons."}, "notes": ["Sites are numbered by element in the order of the structure's list, and are given only where an element's atoms differ by 0.05 e or more.", "A Bader charge is not an oxidation state: in a salt it's usually smaller, and in an alloy it also counts how the atoms share the space.", "Our own script averages the atoms' charges, and gives any maximum of the density on a bond between two like atoms of a non-metal or metalloid to those atoms.", "The remaining notes are on the crystal's structure and ground state.", "The gap in r²SCAN is typically 20 to 30% too narrow, by our tests."], "caution": "The crystal's structure or ground state is in some doubt; see the notes after the results.", "structure": {"cell": {"a": 6.561, "c": 8.338}, "sites": [["Sr", "1a", 0, 0, 0], ["Sr", "2d", "1/3", "2/3", 0.3768], ["P", "2d", "1/3", "2/3", 0.789], ["S", "2d", "1/3", "2/3", 0.029], ["S", "6i", 0.1681, 0.8319, 0.6932]], "relaxed_in": "r²SCAN", "starting_structure": "a guess, made by putting other elements into another crystal's structure, and relaxing or resizing it with learned potentials"}, "values": {"mean_charges_e": {"Sr": 1.61, "P": 1.82, "S": -1.06}, "charges_of_unlike_sites_e": {"Sr1": 1.65, "Sr2": 1.59, "S1": -1.13, "S2": -1.03}, "mean_basin_volumes_Å3": {"Sr": 19.8, "P": 9.1, "S": 29.2}}, "ground_state": {"method": "r²SCAN", "program": "our DFT code", "energy_above_hull_meV_per_atom": 61, "magnetic_order": "none"}, "notes_on_the_results": {"notes": ["The remaining notes are on the crystal's structure and ground state.", "The crystal lies 61 meV per atom above another structure of this formula, one built by analogy with a form of Eu₃As₂S₈, in space group R-3c."]}, "run_times": {"this_property": ["Our DFT code, r²SCAN single point with Bader charges (13 atoms, 144 k-points): 17 s on 4 vCPUs (AMD EPYC)."]}}